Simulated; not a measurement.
{"formula": "Sb8Se9", "space_group": "R-3m", "property": "plasma frequency and Fermi velocity", "method": {"name": "r²SCAN+rVV10", "program": "The DFT code and BoltzTraP2 26.3.1", "known_error": "In our tests on 28 metals, its plasma frequencies missed the measured ones by 13% in the median and were mostly too high, most of all in the magnets Fe and FeSn, at 1.7 and 2.6 times the measured."}, "notes": ["BoltzTraP2 interpolated the bands from 962 irreducible k-points. The sums over the Fermi surface are at 300 K, without spin–orbit coupling. The plasma frequency is Drude's, unscreened. All electrons are taken to have one mean free path λ, which isn't calculated. Correlations that make electrons heavier are left out."], "caution": "Some of these results are doubtful; see the notes after them.", "values": {"plasma_frequency_eV": 0.39, "rms_fermi_velocity_1e5_m_per_s": 2.56, "resistivity_times_mean_free_path_1e-16_ohm_m2": null, "lowest_plasma_frequency_eV": 0.23, "highest_plasma_frequency_eV": 0.44, "resistivity_times_mean_free_path_along_best_axis_1e-16_ohm_m2": 771, "resistivity_times_mean_free_path_along_worst_axis_1e-16_ohm_m2": null}, "structure": {"cell": {"a": 4.062, "c": 99.139}, "sites": [["Sb", "6c", 0, 0, 0.1152], ["Sb", "6c", 0, 0, 0.1748], ["Sb", "6c", 0, 0, 0.3521], ["Sb", "6c", 0, 0, 0.4111], ["Se", "3a", 0, 0, 0], ["Se", "6c", 0, 0, 0.0624], ["Se", "6c", 0, 0, 0.2368], ["Se", "6c", 0, 0, 0.2991], ["Se", "6c", 0, 0, 0.4641]], "relaxed_in": "r²SCAN+rVV10", "starting_structure": "a guess, made by putting other elements into another crystal's structure, and relaxing or resizing it with learned potentials"}, "ground_state": {"method": "r²SCAN+rVV10", "program": "dft", "energy_above_hull_meV_per_atom": 21, "magnetic_order": "none"}, "notes_on_the_results": {"notes": ["The plasma frequency is 0.44 eV in the ab plane and 0.23 along c, with a root mean square of 0.39. On their own k-mesh, these sums have 0.024 states per eV and atom at the Fermi level.", "The resistivity times λ is 771 × 10⁻¹⁶ Ω m² in the ab plane and 2700 along c, with a harmonic mean of 1000. A product of over 999 isn't given as a value, since it is only rough, and the k-mesh's noise can make it far too low.", "In this method it has few carriers, whose number rests on a slight overlap of the bands, so these figures are only rough.", "The remaining notes are on the crystal's structure and ground state.", "The ground state's bands, in r²SCAN+rVV10, touch or overlap only slightly, and that functional can close a real gap."]}, "run_times": {"this_property": ["r²SCAN+rVV10 single point with band energies, 9 runs (17 atoms, 100 k-points): from 16 s (bands at 24 k-points) to 2.4 min (bands at 962 k-points) on 16 vCPUs (AMD EPYC), summing to 9.2 min.", "BoltzTraP2, band interpolation and Boltzmann transport, 5 runs (17 atoms, 7 bands): from 2 s (24 irreducible k-points) to 6 s (962 irreducible k-points) on 4 vCPUs, summing to 15 s.", "Together these used 2.5 vCPU-hours."]}}